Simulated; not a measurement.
{"material": "Pm-3m CsCl(110) on P-4m2 AlGaAs₂(100) [zincblende (110)]", "family": "junctions of semiconductors and insulators", "design": {"substrate": "AlGaAs2", "film": "CsCl", "fit": 1}, "method": "One abrupt interface between two stoichiometric slabs in vacuum, at 0 K, with the film strained to the substrate. Indices are on the axes of each space group's standard setting. Each crystal was relaxed beforehand in r²SCAN+rVV10 in VASP. The learned potential PET-MAD ranked its faces and endings, and with D3 chose the arrangement, and but for magnetic metals and some other magnets set the film's thinning and inner displacements and each slab's far face, which DFT holds as they are. r²SCAN+rVV10 in our DFT code (PAW, 480 eV, dipole correction) relaxed up to 6 Å on each side of the interface, and the same atoms of each slab alone, for up to three pairs of endings. The values are those of the pair with the highest work of separation less the cost of its two cuts, which is the potential's less what the bare slabs gain in DFT. Band edges are those of the unstrained bulk crystals in HSE06, plus any spin–orbit shift from r²SCAN in VASP, lined up by the atoms' potentials in each slab's middle, and followed to the interface along any field there.", "check_against_measurements": {"summary": "The valence offsets were compared with published measurements on 103 pairs, whatever face was measured, and the conduction offsets on 40, many of them derived from measured gaps. They were 0.91 and 0.93 eV off (root mean square). Half of the valence offsets were within 0.38 eV, but 19 missed by over 1 eV, and the worst by 3.9 eV. Sorted afterwards, those with a face that is said to be made neutral by a partly filled plane, or with a warning of a field, did no better than predicting no change, and those with a gap of over 6 eV were about 1.2 eV off. The work and the dipole are unchecked. About a fifth of the library was added after this comparison: most of its magnets, ordered alloys and semimetals, every crystal of over 24 atoms, and those with Pr, Nd or a noble gas.", "properties": {"valence offset": {"bar": "missed, with a mean error in a change of 0.92 eV, against a bar of 0.35 and 1.76 for predicting no change", "least_change_taken_as_resolved": "0.95 eV"}, "conduction offset": {"bar": "missed, with a mean error in a change of 0.70 eV, against a bar of 0.35 and 1.42 for predicting no change", "least_change_taken_as_resolved": "0.95 eV"}}}, "warnings": ["Under this face, AlGaAs₂'s ordered cell has planes with unlike shares of Ga and Al, where a random alloy's are alike. So its bare levels and the values belong to this ordering and ending, and needn't be the alloy's.", "AlGaAs₂ is a small ordered cell, which stands for a crystal whose mixed atoms are usually disordered. Its gap and band edges may differ from a random one's by a few tenths of an eV.", "Nothing tests how far the two crystals would react in time, or whether this interface could be grown. Other faces, endings or oxygen contents can give very different values."], "substrate": {"formula": "AlGaAs2", "space_group": "P-4m2", "lattice_lengths_A": [3.996, 3.996, 5.672], "face": "(100)", "cells_in_the_ending": 1, "outer_planes_before_relaxing": "AlAs, GaAs at 2.0 Å", "on_the_relaxed_bare_face": "each element's outermost atom lies at a depth of 0.0 Å for As, 0.7 Å for Al and 2.2 Å for Ga", "hse06_gap_eV": 1.75, "r2scan_rvv10_gap_without_spin_orbit_coupling_eV": 1.46, "spin_orbit_coupling_included": true, "bare_ionisation_energy_eV": 5.42, "bare_electron_affinity_eV": 3.67}, "film": {"formula": "CsCl", "space_group": "Pm-3m", "lattice_lengths_A": [4.092, 4.092, 4.092], "face": "(110)", "cells_in_the_ending": 1, "outer_planes_before_relaxing": "CsCl, CsCl at 2.9 Å", "on_the_relaxed_bare_face": "each element's outermost atom lies at a depth of 0.0 Å for Cs and 0.0 Å for Cl", "note": "The lattice lengths are the unstrained crystal's, and the bare levels the strained film's.", "hse06_gap_eV": 6.59, "r2scan_rvv10_gap_without_spin_orbit_coupling_eV": 5.82, "spin_orbit_coupling_included": true, "bare_ionisation_energy_eV": 6.46, "bare_electron_affinity_eV": -0.12}, "fit": "1 cell of CsCl(110) on 1 of AlGaAs₂(100), with [001] along [010], in 22.7 Å² and 38 atoms; the film is strained by −2.0% and −2.4% in the plane and +1.5% along its normal", "values": {"valence_offset_eV": -3.89, "conduction_offset_eV": 0.95, "work_of_separation_J_per_m2": 0.32, "shortest_distance_across_A": 2.87, "interface_dipole_eV": -2.84, "alignment": "straddling (type I), with the lower conduction edge in AlGaAs₂ and the higher valence edge in AlGaAs₂"}, "standard_errors": {}, "definitions": {"valence_offset_eV": "The film's valence edge less the substrate's.", "conduction_offset_eV": "The film's conduction edge less the substrate's.", "work_of_separation_J_per_m2": "The energy to part the interface into two relaxed slabs, with the film still strained.", "shortest_distance_across_A": "The shortest distance between an atom of the substrate and one of the film.", "interface_dipole_eV": "How far joining raises the film's levels against the substrate's, from where a common vacuum level puts them."}, "search": ["the learned potential PET-MAD, with D3's dispersion, relaxed 32 placings of 2 pairs of endings, and has a work of separation of 0.31 J/m² for this one", "AlGaAs₂ ends, before relaxing and in one cell of its face, in AlAs, GaAs at 2.0 Å", "CsCl ends, before relaxing and in one cell of its face, in CsCl, CsCl at 2.9 Å", "AlGaAs₂'s indices are on its ordered cell's axes, and its (100) is the (110) face of its parent zincblende"], "other_endings": ["in the same DFT with AlGaAs₂ ending in GaAs, AlAs at 2.0 Å, which ranks 0.07 J/m² behind: valence offset −1.20 eV, conduction offset +3.64 eV, dipole −0.24 eV and work of separation 0.25 J/m², with a bare ionisation energy of 5.51 eV for AlGaAs₂ and Cs–As nearest across (its joined cell's furthest atom, of Ga, moved 0.54 Å)"], "bonding": "shortest distance across 2.87 Å (Cl–Al, the film's atom first); contacts within 1.17 times their covalent radii and 0.7 Å of both atoms' shortest: Cs–As 4.4 per nm² at 3.30 Å", "structure": {"cell_A": [[3.996, 0.0, 0.0], [0.0, 5.672, 0.0], [0.0, 0.0, 56.0]], "symbols": "Ga As Al As Ga As Al As Ga As Al As Ga As Al As Ga As Al As Ga As Al As Cs Cl Cs Cl Cs Cl Cs Cl Cs Cl Cs Cl Cs Cl", "substrate_atoms": 24, "positions_from_the_learned_potential_A": [[3.99, 5.25, 7.24], [1.99, 4.08, 6.55], [2.0, 2.85, 8.68], [3.99, 1.43, 8.8], [0.0, 5.65, 10.8], [2.0, 4.22, 10.75], [2.0, 2.84, 12.77], [0.0, 1.42, 12.77], [0.0, 0.0, 14.77], [2.0, 4.25, 14.77], [2.0, 2.84, 16.77], [0.0, 1.42, 16.77], [0.0, 0.0, 18.77], [2.0, 4.25, 18.77], [2.0, 2.84, 20.77], [0.0, 1.42, 20.77], [0.0, 0.0, 22.76], [2.0, 4.25, 22.76], [2.0, 2.85, 24.79], [3.99, 1.43, 24.73], [0.0, 0.02, 26.73], [2.0, 4.27, 26.8], [1.99, 2.65, 28.64], [3.99, 1.31, 28.76], [0.05, 0.41, 49.45], [2.04, 3.24, 49.43], [0.05, 3.25, 46.52], [2.04, 0.41, 46.54], [0.04, 0.41, 43.57], [2.04, 3.25, 43.57], [0.04, 3.25, 40.63], [2.04, 0.41, 40.63], [0.04, 0.41, 37.69], [2.04, 3.25, 37.69], [0.05, 3.25, 34.77], [2.03, 0.41, 34.77], [0.03, 0.35, 31.89], [2.01, 3.34, 31.08]], "relaxed_positions_A": [[3.99, 5.25, 7.24], [1.99, 4.08, 6.55], [2.0, 2.85, 8.68], [3.99, 1.43, 8.8], [0.0, 5.65, 10.8], [2.0, 4.22, 10.75], [2.0, 2.84, 12.77], [0.0, 1.42, 12.77], [0.0, 0.0, 14.77], [2.0, 4.25, 14.77], [2.0, 2.84, 16.77], [0.0, 1.42, 16.77], [0.0, 0.0, 18.77], [2.0, 4.25, 18.77], [2.0, 2.84, 20.77], [0.0, 1.42, 20.77], [0.0, 0.0, 22.76], [2.0, 4.25, 22.76], [2.0, 2.84, 24.78], [4.0, 1.42, 24.75], [0.0, 0.02, 26.75], [2.0, 4.27, 26.81], [2.0, 2.58, 28.58], [4.0, 1.28, 28.81], [0.04, 0.22, 49.39], [2.03, 3.06, 49.37], [0.04, 3.06, 46.46], [2.03, 0.23, 46.48], [0.03, 0.22, 43.51], [2.03, 3.06, 43.51], [0.03, 3.06, 40.57], [2.03, 0.22, 40.57], [0.03, 0.22, 37.63], [2.03, 3.06, 37.63], [0.03, 3.04, 34.65], [2.03, 0.21, 34.78], [0.03, 0.13, 31.9], [2.01, 3.08, 31.41]], "largest_force_eV_per_A": 0.049}, "run_times": ["structure search with the learned potential PET-MAD and D3 (38 atoms): 97 s on 16 vCPUs (AMD EPYC).", "r²SCAN+rVV10 potentials and edges of a bulk crystal in our DFT code, 2 runs (2 to 4 atoms): 5 to 7 s each on 16 vCPUs (AMD EPYC, Intel Xeon).", "HSE06 band edges of a bulk crystal in our DFT code, 2 runs (2 to 4 atoms): 5 to 9 s each on 16 vCPUs (AMD EPYC).", "r²SCAN+rVV10 relaxation of a slab in our DFT code, 5 runs (14 to 38 atoms): 13 to 176 s each on 16 vCPUs (AMD EPYC, Intel Xeon).", "r²SCAN+rVV10 single point of a slab in our DFT code, 5 runs (14 to 38 atoms): 11 to 48 s each on 16 vCPUs (AMD EPYC, Intel Xeon)."]}